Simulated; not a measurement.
{"title": "Electromigration barriers: the Si antisite with a vacancy in Ti5Si3", "crystal": {"formula": "Ti5Si3", "structure": "Mn5Si3 type", "space group": "P6_3/mcm (193)", "r²SCAN conventional cell's edges in Å, and its angles": [7.444, 7.444, 5.112, 90.0, 90.0, 120.0]}, "method": "Plane-wave PAW DFT in our DFT code, in a periodic cell of 144 sites, at the perfect crystal's lattice at 0 K, with no spin–orbit coupling or zero-point energy. The learned potential PET-MAD proposed the starting structures, and gives none of the values. Structures and vibrations are r²SCAN's, without spin, with 0.25 eV of Gaussian smearing and k-points about 0.24 Å⁻¹ apart. Energies are single points on an interpolated mesh that is three times as fine, extrapolated from 0.15 eV of smearing to none, each with a search for lower electronic and magnetic states at 0.41 Å⁻¹. PBEsol and RPBE take those structures, scaled to their own volumes of the crystal. The smooth cutoff's middle is 360 eV in r²SCAN and 360 eV in the others. Each energy is corrected to zero pressure, by r²SCAN's stress and bulk modulus. The vibrations of form 2, the saddle of hop 12 and the saddle of hop 16 were run separately, in 66 minutes on an H100, and aren't among its listed runs.", "lab_check": "This method missed its lab check. The main method differed from the measured values of 12 energies of vacancies' formation and migration by 12% on average; 5 elements' activation energies of self-diffusion by 3% on average; 5 elements' diffusion coefficients at high temperatures by a factor of 6.9 on average (all too low); 7 tracers' activation energies in compounds by 27% on average (5 too high); and 4 tracers' diffusion coefficients in compounds by a factor of 110 on average (all too low). Those are in Al, Co, Cu, Mo, MoSi2, Ni2Si, Ni3Al, NiAl, TiAl and W, and we found no firm value for Ru, Rh or Ir. Only the compounds' tracers were outside our limits. Compounds were taken as exactly stoichiometric, though a slight excess of one element can move their energies by more than these misses.", "our_tests": "In r²SCAN, in five or six crystals of high symmetry, cells of over twice the size moved 24 single defects' formation energies by 2% on average (0.13 eV at most), and 10 vacancies' barriers by 2% (0.08 eV). One of those cells' 9 searches for an interstitial missed its lowest form, by 0.2 eV. Denser k-points moved such energies by under 1% on average, and prefactors by up to threefold. A second search, on another potential, repeated 20 of 20 defects' barriers, and VASP's single points differed on 13 by under 1% on average (0.04 eV at most). A search can still miss a lower form or route. ", "about": "As this defect travels it carries 1 Si atom with it and 2 Ti atoms the other way. A migration barrier is the highest saddle of the lowest route found on which the defect advances without end, over the lowest form that has the same atoms, which needn't lie on that route. How much it carries depends on its number too, so the activation energy adds its formation energy, with atoms taken from or given to the bulk. That is an effective energy at 300 °C, with the chemical potentials that the bulk's single defects set at the exact composition. Rates are from classical harmonic transition-state theory, with the forms in equilibrium with each other, and are poor for barriers under about 0.15 eV. All methods use r²SCAN's vibrations of all the free atoms, in which any mode under 1.0 THz counts as that, but for a saddle's unstable one. Diffusion is that of a walk on the listed hops. A hop with no prefactor of its own takes that of r²SCAN's limiting one, and a form with no vibrations of its own takes the entropy of r²SCAN's lowest. The walk's count of parallel paths can be threefold off. The temperatures stand for a working chip, an accelerated test and the hottest step in making its wiring, at zero pressure. The current's force isn't calculated here. Lengths are in Å, volumes in Å³, charges in e and moments in μB. Directions have three indices. Bader charges are rough, and are left out where the program found their basins unstable.", "search": {"about": "The potential tried hops of near atoms of either element into an empty site, and of two in a chain where one alone fell back. The defect had to stay within about 5 Å across, with at most three further misplaced atoms or empty sites. It sought no saddle over 7 eV. r²SCAN screened the likely hops by single points, and refined the lowest routes by climbing-image elastic bands.", "on the potential": {"forms": 247, "elastic bands": 584}, "in r²SCAN": {"single points": 53, "relaxations": 16, "elastic bands": 19}}, "effective formation energy of its lowest form, eV": {"r²SCAN": 6.13, "PBEsol": 6.08, "RPBE": 5.67, "spread": "0.45 eV, or 8% of their mean size"}, "binding energy of form 1 against its parts far apart (Ti vacancy and Si on Ti's site), in eV, positive if bound": {"r²SCAN": 0.11, "PBEsol": 0.12, "RPBE": 0.11}, "supercell": [[0.0, -12.8936, 0.0], [11.1662, -6.4468, 0.0], [0.0, 0.0, 15.3351]], "perfect crystal, in r²SCAN": {"Si": {}, "Ti": {}}, "forms, with energies over each method's lowest": [{"form": 1, "energy, eV": {"r²SCAN": 0.0, "PBEsol": 0.0, "RPBE": 0.0}, "in r²SCAN": {"parts": [{"part": "Ti vacancy", "site's multiplicity and symmetry": "4, 3.2", "neighbours": {"Ti": "1 at 2.42, 1 at 2.44, 6 at 3.13 to 3.15", "Si": "1 at 2.52, 5 at 2.59"}, "neighbours in the perfect cell": {"Ti": "2 at 2.56, 6 at 3.11", "Si": "6 at 2.63"}}, {"part": "Si on Ti's site", "site's multiplicity and symmetry": "4, 3.2", "neighbours": {"Ti": "2 at 2.47, 2 at 3.06, 1 at 3.12, 1 at 3.14", "Si": "1 at 2.64, 3 at 2.66, 1 at 2.69, 1 at 2.70"}}], "the parts' distances from each other, from an antisite's lattice site": [5.0], "structure": {"elements, in order": "Si55Ti88", "positions": [[0.8089, -6.4331, 3.8116], [9.7514, -9.0289, 1.1834], [5.9659, -10.3728, 1.2651], [5.1678, -8.9887, 3.8439], [8.9392, -10.399, 3.8283], [10.3754, -12.8801, 1.2345], [0.8013, -6.4369, 8.9476], [9.7035, -8.9776, 6.3693], [5.9927, -10.3606, 6.3738], [5.1897, -8.9711, 8.9363], [8.9033, -10.3679, 8.9408], [10.3598, -12.89, 6.3918], [0.7881, -6.4324, 14.1042], [9.7155, -8.9771, 11.5284], [5.9887, -10.3642, 11.5081], [5.1852, -8.9691, 14.0728], [8.9131, -10.3464, 14.1175], [10.3567, -12.8749, 11.5228], [8.2536, -6.4186, 3.8573], [5.9864, -15.419, 1.285], [2.2336, -3.9131, 1.2375], [1.4424, -2.5346, 3.8066], [5.1828, -3.9219, 3.8275], [6.6316, -6.4219, 1.2543], [8.2514, -6.4531, 8.9375], [5.9795, -15.419, 6.3937], [2.2611, -3.9247, 6.395], [1.4503, -2.5275, 8.9482], [5.1776, -3.9246, 8.9468], [6.6507, -6.4598, 6.3694], [8.2359, -6.4556, 14.0774], [5.9838, -15.4238, 11.5026], [2.2444, -3.9269, 11.5277], [1.4529, -2.5424, 14.1023], [5.1762, -3.9171, 14.0582], [6.6387, -6.4521, 11.5076], [4.5234, -12.8945, 3.8264], [2.2613, -8.9761, 1.2854], [9.7083, -16.8198, 1.2838], [8.902, -15.4259, 3.8273], [1.4632, -10.3647, 3.8229], [2.9219, -12.8922, 1.2861], [4.5256, -12.8965, 8.9504], [2.2651, -8.9675, 6.3926], [9.7118, -16.8115, 6.3908], [8.9012, -15.421, 8.9452], [1.4608, -10.361, 8.9483], [2.913, -12.8968, 6.3943], [4.5338, -12.8948, 14.0601], [2.2642, -8.9711, 11.4973], [9.7077, -16.8136, 11.5019], [8.9062, -15.4172, 14.0541], [1.4524, -10.3714, 14.0534], [2.9194, -12.8906, 11.4974], [7.5025, -8.5773, 2.5456], [-0.0204, -4.2949, 2.4351], [7.4468, -8.6016, 0.0775], [9.3087, -12.9046, 3.8181], [8.3623, -11.3004, 1.2922], [4.6384, -8.0576, 1.2786], [6.5155, -11.2954, 3.8315], [10.2302, -8.0716, 3.8164], [1.8837, -6.4553, 1.2829], [7.4511, -8.5992, 7.6461], [0.0143, -4.303, 5.0994], [-0.0053, -4.2935, 7.6658], [7.454, -8.606, 5.0182], [9.3039, -12.8927, 8.9537], [8.3786, -11.2749, 6.36], [4.6616, -8.0643, 6.3654], [6.5155, -11.2823, 8.9407], [10.2311, -8.0636, 8.9474], [1.8575, -6.4449, 6.3817], [7.4429, -8.5987, 12.7965], [-0.0058, -4.2935, 10.2417], [-0.0121, -4.2938, 12.9198], [7.4513, -8.5988, 10.2266], [9.2792, -12.8916, 14.0537], [8.3738, -11.2692, 11.5164], [4.6533, -8.0563, 11.5053], [6.5177, -11.2677, 14.0819], [10.2367, -8.0289, 14.06], [1.8493, -6.4476, 11.5152], [3.7173, -2.156, 2.5567], [7.4471, -4.2833, -0.004], [7.4448, -4.3289, 2.5555], [3.7099, -2.1532, 0.0032], [5.5868, -6.4436, 3.825], [4.6366, -4.8354, 1.2818], [0.9173, -1.5758, 1.2936], [2.7944, -4.8298, 3.8306], [6.5152, -14.4993, 3.8416], [9.3054, -6.4546, 1.2811], [3.7162, -2.1519, 7.6706], [7.4408, -4.2839, 5.1163], [7.4426, -4.3045, 7.6655], [3.7126, -2.1532, 5.1087], [5.5891, -6.4502, 8.9384], [4.654, -4.8474, 6.385], [0.9249, -1.6148, 6.3761], [2.7854, -4.8303, 8.9575], [6.5106, -14.5099, 8.9464], [9.3074, -6.4496, 6.3695], [3.7173, -2.1453, 12.7821], [7.4437, -4.3043, 10.223], [7.4441, -4.3031, 12.7808], [3.7136, -2.1564, 10.2286], [5.578, -6.4445, 14.0724], [4.6419, -4.8414, 11.5037], [0.9344, -1.6122, 11.5154], [2.8016, -4.8436, 14.0525], [6.5209, -14.5025, 14.0577], [9.3059, -6.452, 11.509], [-0.0038, -8.5902, 2.5559], [3.708, -10.748, -0.006], [3.7501, -10.73, 2.556], [-0.0001, -8.5901, 0.001], [1.8517, -12.8993, 3.8428], [0.9289, -11.2886, 1.2694], [8.382, -14.5007, 1.2694], [10.2465, -17.7389, 3.8276], [2.8001, -8.045, 3.8288], [5.5955, -12.8895, 1.2854], [0.0006, -8.5899, 7.6667], [3.7131, -10.7534, 5.1175], [3.7279, -10.7436, 7.6676], [0.0026, -8.5889, 5.1071], [1.8579, -12.8916, 8.9451], [0.933, -11.2783, 6.388], [8.3708, -14.5028, 6.3878], [10.2381, -17.7293, 8.9456], [2.7961, -8.0489, 8.9445], [5.5837, -12.8904, 6.3859], [0.0035, -8.5888, 12.7785], [3.7284, -10.74, 10.2241], [3.7243, -10.7411, 12.7795], [-0.0029, -8.5848, 10.2271], [1.8629, -12.901, 14.0596], [0.9297, -11.2833, 11.5024], [8.374, -14.5003, 11.5024], [10.2309, -17.7422, 14.0598], [2.7869, -8.0526, 14.0626], [5.5907, -12.8941, 11.5049]]}}}, {"form": 2, "energy, eV": {"r²SCAN": 0.11, "PBEsol": 0.07, "RPBE": 0.1}, "in r²SCAN": {"parts": [{"part": "Ti vacancy", "site's multiplicity and symmetry": "4, 3.2"}, {"part": "Si on Ti's site", "site's multiplicity and symmetry": "4, 3.2"}], "the parts' distances from each other, from an antisite's lattice site": [2.56], "its vibrations' entropy over form 1's, with thermal expansion, in k": -0.8, "its share of these defects at 300 °C": 0.02}}, {"form": 3, "energy, eV": {"r²SCAN": 0.16, "PBEsol": 0.11, "RPBE": 0.14}, "in r²SCAN": {"parts": [{"part": "Ti vacancy", "site's multiplicity and symmetry": "4, 3.2"}, {"part": "Si on Ti's site", "site's multiplicity and symmetry": "4, 3.2"}], "the parts' distances from each other, from an antisite's lattice site": [5.11]}}, {"form": 4, "energy, eV": {"r²SCAN": 0.2, "PBEsol": 0.21, "RPBE": 0.19}, "in r²SCAN": {"parts": [{"part": "Ti vacancy", "site's multiplicity and symmetry": "4, 3.2"}, {"part": "Si on Ti's site", "site's multiplicity and symmetry": "4, 3.2"}], "the parts' distances from each other, from an antisite's lattice site": [4.3]}}, {"form": 5, "energy, eV": {"r²SCAN": 0.54, "PBEsol": 0.49, "RPBE": 0.5}, "in r²SCAN": {"parts": [{"part": "Ti vacancy", "site's multiplicity and symmetry": "6, m2m"}, {"part": "Si on Ti's site", "site's multiplicity and symmetry": "4, 3.2"}], "the parts' distances from each other, from an antisite's lattice site": [3.11]}}, {"form": 6, "energy, eV": {"r²SCAN": 0.56, "PBEsol": 0.52, "RPBE": 0.56}, "in r²SCAN": {"parts": [{"part": "Ti vacancy", "site's multiplicity and symmetry": "4, 3.2"}, {"part": "Si on Ti's site", "site's multiplicity and symmetry": "6, m2m"}], "the parts' distances from each other, from an antisite's lattice site": [3.11]}}, {"form": 7, "energy, eV": {"r²SCAN": 0.67, "PBEsol": 0.78, "RPBE": 0.67}, "in r²SCAN": {"parts": [{"part": "Ti vacancy", "site's multiplicity and symmetry": "4, 3.2"}, {"part": "Ti vacancy", "site's multiplicity and symmetry": "6, m2m"}, {"part": "Si interstitial", "neighbours": {"Ti": "4 at 2.50 to 2.52, 1 at 2.97", "Si": "2 at 2.67, 1 at 2.88"}}], "the parts' distances from each other": [3.11, 3.75, 1.45]}}, {"form": 8, "energy, eV": {"r²SCAN": 0.72, "PBEsol": 0.86, "RPBE": 0.72}, "in r²SCAN": {"parts": [{"part": "Ti vacancy", "site's multiplicity and symmetry": "6, m2m"}, {"part": "Ti vacancy", "site's multiplicity and symmetry": "4, 3.2"}, {"part": "Si interstitial", "neighbours": {"Ti": "4 at 2.49, 1 at 2.89", "Si": "2 at 2.65, 1 at 3.10"}}], "the parts' distances from each other": [4.77, 1.53, 4.83]}}, {"form": 9, "energy, eV": {"r²SCAN": 0.79, "PBEsol": 0.74, "RPBE": 0.78}, "in r²SCAN": {"parts": [{"part": "Ti vacancy", "site's multiplicity and symmetry": "4, 3.2"}, {"part": "Si on Ti's site", "site's multiplicity and symmetry": "6, m2m"}], "the parts' distances from each other, from an antisite's lattice site": [4.86]}}, {"form": 10, "energy, eV": {"r²SCAN": 0.85, "PBEsol": 0.8, "RPBE": 0.77}, "in r²SCAN": {"parts": [{"part": "Ti vacancy", "site's multiplicity and symmetry": "6, m2m"}, {"part": "Si on Ti's site", "site's multiplicity and symmetry": "4, 3.2"}], "the parts' distances from each other, from an antisite's lattice site": [4.86]}}, {"form": 11, "energy, eV": {"r²SCAN": 0.91, "PBEsol": 1.05, "RPBE": 0.91}, "in r²SCAN": {"parts": [{"part": "Ti vacancy", "site's multiplicity and symmetry": "6, m2m"}, {"part": "Ti vacancy", "site's multiplicity and symmetry": "4, 3.2"}, {"part": "Si interstitial", "neighbours": {"Ti": "2 at 2.49, 2 at 2.51, 1 at 2.94", "Si": "1 at 2.60, 1 at 2.65, 1 at 2.98"}}], "the parts' distances from each other": [4.86, 1.48, 4.37]}}, {"form": 12, "energy, eV": {"r²SCAN": 0.95, "PBEsol": 1.23, "RPBE": 0.93}, "in r²SCAN": {"parts": [{"part": "Ti vacancy", "site's multiplicity and symmetry": "4, 3.2"}, {"part": "Ti vacancy", "site's multiplicity and symmetry": "4, 3.2"}, {"part": "Si interstitial", "neighbours": {"Ti": "6 at 2.41"}}], "the parts' distances from each other": [4.3, 4.97, 4.97]}}, {"form": 13, "energy, eV": {"r²SCAN": 0.97, "PBEsol": 1.23, "RPBE": 0.95}, "in r²SCAN": {"parts": [{"part": "Ti vacancy", "site's multiplicity and symmetry": "4, 3.2"}, {"part": "Ti vacancy", "site's multiplicity and symmetry": "4, 3.2"}, {"part": "Si interstitial", "neighbours": {"Ti": "6 at 2.41"}}], "the parts' distances from each other": [5.0, 4.3, 4.99]}}, {"form": 14, "energy, eV": {"r²SCAN": 1.79, "PBEsol": 1.49, "RPBE": 1.58}, "in r²SCAN": {"parts": ["Si vacancy", {"part": "Si on Ti's site", "site's multiplicity and symmetry": "4, 3.2"}, {"part": "Si on Ti's site", "site's multiplicity and symmetry": "4, 3.2"}], "the parts' distances from each other, from an antisite's lattice site": [2.63, 2.63, 5.0]}}, {"form": 15, "energy, eV": {"r²SCAN": 1.94, "PBEsol": 1.61, "RPBE": 1.76}, "in r²SCAN": {"parts": ["Si vacancy", {"part": "Si on Ti's site", "site's multiplicity and symmetry": "6, m2m"}, {"part": "Si on Ti's site", "site's multiplicity and symmetry": "4, 3.2"}], "the parts' distances from each other, from an antisite's lattice site": [2.56, 2.63, 4.86]}}], "hops, with energies likewise": [{"hop": 1, "from form": 7, "to form": 6, "moves": ["Si goes 1.27 Å along about ⟨11-1⟩, from off the sites to Ti's site"], "saddle, eV": {"r²SCAN": 0.72, "PBEsol": 0.77, "RPBE": 0.71}}, {"hop": 2, "from form": 11, "to form": 9, "moves": ["Si goes 1.42 Å along about ⟨11-1⟩, from off the sites to Ti's site"], "saddle, eV": {"r²SCAN": 1.0, "PBEsol": 1.07, "RPBE": 0.98}}, {"hop": 3, "from form": 5, "to form": 6, "moves": ["Si goes 3.27 Å, from Ti's site to Ti's site"], "saddle, eV": {"r²SCAN": 1.44, "PBEsol": 1.54, "RPBE": 1.38}}, {"hop": 4, "from form": 1, "to form": 14, "moves": ["Si goes 2.43 Å, from Si's site to Ti's site"], "saddle, eV": {"r²SCAN": 1.84, "PBEsol": 1.58, "RPBE": 1.63}, "r²SCAN Vineyard prefactor from form 1, THz": 59.0}, {"hop": 5, "from form": 1, "to form": 4, "moves": ["Ti goes 2.31 Å along about ⟨001⟩, from Ti's site to Ti's site"], "saddle, eV": {"r²SCAN": 1.84, "PBEsol": 1.73, "RPBE": 1.64}, "r²SCAN Vineyard prefactor from form 1, THz": 54.0}, {"hop": 6, "from form": 10, "to form": 15, "moves": ["Si goes 2.31 Å, from Si's site to Ti's site"], "saddle, eV": {"r²SCAN": 1.98, "PBEsol": 1.65, "RPBE": 1.78}}, {"hop": 7, "from form": 15, "to form": 9, "moves": ["Si goes 2.39 Å, from Ti's site to Si's site"], "saddle, eV": {"r²SCAN": 1.99, "PBEsol": 1.69, "RPBE": 1.8}}, {"hop": 8, "from form": 8, "to form": 7, "moves": ["Ti goes 2.28 Å along about ⟨001⟩, from Ti's site to Ti's site"], "saddle, eV": {"r²SCAN": 2.44, "PBEsol": 2.44, "RPBE": 2.24}}, {"hop": 9, "from form": 5, "to form": 5, "moves": ["Ti goes 3.2 Å along about ⟨10-2⟩, from Ti's site to Ti's site"], "saddle, eV": {"r²SCAN": 2.37, "PBEsol": 2.36, "RPBE": 2.26}}, {"hop": 10, "from form": 13, "to form": 12, "moves": ["Ti goes 2.29 Å along about ⟨001⟩, from Ti's site to Ti's site"], "saddle, eV": {"r²SCAN": 2.6, "PBEsol": 2.72, "RPBE": 2.38}}, {"hop": 11, "from form": 5, "to form": 10, "moves": ["Ti goes 3.22 Å along about ⟨210⟩, from Ti's site to Ti's site"], "saddle, eV": {"r²SCAN": 2.71, "PBEsol": 2.71, "RPBE": 2.58}}, {"hop": 12, "from form": 5, "to form": 2, "moves": ["Ti goes 3.06 Å, from Ti's site to Ti's site"], "saddle, eV": {"r²SCAN": 2.8, "PBEsol": 2.75, "RPBE": 2.55}, "r²SCAN Vineyard prefactor from form 1, THz": 2.4}, {"hop": 13, "from form": 5, "to form": 10, "moves": ["Ti goes 3.17 Å along about ⟨01-2⟩, from Ti's site to Ti's site"], "saddle, eV": {"r²SCAN": 2.75, "PBEsol": 2.69, "RPBE": 2.62}}, {"hop": 14, "from form": 8, "to form": 13, "moves": ["Ti goes 3.06 Å, from Ti's site to Ti's site"], "saddle, eV": {"r²SCAN": 2.87, "PBEsol": 2.98, "RPBE": 2.67}, "r²SCAN Vineyard prefactor from form 1, THz": 8.5}, {"hop": 15, "from form": 13, "to form": 9, "moves": ["Ti goes 2.93 Å, from Ti's site to Ti's site", "Si goes 2.18 Å along about ⟨101⟩, from off the sites to Ti's site", "Si swings aside and back"], "saddle, eV": {"r²SCAN": 2.86, "PBEsol": 2.9, "RPBE": 2.67}, "r²SCAN Vineyard prefactor from form 1, THz": 5.0}, {"hop": 16, "from form": 1, "to form": 5, "moves": ["Ti goes 3.09 Å, from Ti's site to Ti's site"], "saddle, eV": {"r²SCAN": 2.94, "PBEsol": 2.82, "RPBE": 2.67}, "r²SCAN Vineyard prefactor from form 1, THz": 2.4}], "directions": {"in the basal plane": {"the hops in one period of r²SCAN's route, each in some orientation and sense": [15, 7, 6, 13, 11, 6, 7, 15, 10, 10, 15, 7, 6, 13, 12, 12, 11, 6, 7, 15, 10, 10], "limiting hop": {"r²SCAN": 15, "PBEsol": 16, "RPBE": 14}, "migration barrier, eV": {"r²SCAN": 2.86, "PBEsol": 2.82, "RPBE": 2.67, "spread": "0.20 eV, or 7% of their mean size"}, "form 1 isn't on this route, whose barrier from its own lowest form is, in eV": {"r²SCAN": 2.75, "PBEsol": 2.84, "RPBE": 2.57}, "activation energy, with its formation, eV": {"r²SCAN": 8.99, "PBEsol": 8.9, "RPBE": 8.34, "spread": "0.65 eV, or 7% of their mean size"}, "r²SCAN migration volume": 10.7, "rates": {"r²SCAN unstable mode, i THz": 3.1, "r²SCAN Vineyard prefactor from form 1, in the fixed cell, THz": 5.0, "prefactor with thermal expansion, as used, THz": 110.0, "prefactor in a method with another limiting hop or lowest form, from r²SCAN's vibrations of those, with thermal expansion, as used, THz": {"PBEsol": 23.0, "RPBE": 340.0}, "log10 of the passages over one such saddle each way, per second, over the number of defects in the lowest form": {"100 °C": {"r²SCAN": -24.6, "PBEsol": -24.7, "RPBE": -21.5, "spread": 3.2}, "300 °C": {"r²SCAN": -11.1, "PBEsol": -11.4, "RPBE": -8.9, "spread": 2.5}, "400 °C": {"r²SCAN": -7.4, "PBEsol": -7.7, "RPBE": -5.4, "spread": 2.3}}}, "log10 of the defect's own diffusion coefficient at 300 °C, in cm²/s": {"r²SCAN": -26.4, "PBEsol": -26.7, "RPBE": -24.5}, "limiting saddle, in r²SCAN": {"moving atoms": [{"element": "Ti", "off the straight line": 0.5, "neighbours": {"Si": "1 at 2.56, 1 at 2.60, 1 at 2.62, 1 at 2.64", "Ti": "1 at 2.65, 1 at 2.67, 1 at 3.20"}, "moment": 0.11}, {"element": "Si", "off the straight line": 0.15, "neighbours": {"Ti": "2 at 2.45, 2 at 2.49, 1 at 2.62, 1 at 2.74", "Si": "1 at 2.64, 1 at 2.96"}}, {"element": "Si", "off the straight line": 0.38, "neighbours": {"Si": "1 at 2.40", "Ti": "1 at 2.48, 1 at 2.54, 1 at 2.56, 1 at 2.60, 1 at 2.64, 1 at 2.78"}}], "structure": {"elements, in order": "Si55Ti88", "positions": [[0.827, -6.4219, 3.7945], [9.7844, -8.9453, 1.2365], [6.0015, -10.3395, 1.3208], [5.2033, -8.9605, 3.7921], [8.6173, -9.8014, 3.1504], [10.4148, -12.8803, 1.2206], [0.7723, -6.441, 8.8756], [9.6889, -9.0567, 6.2462], [5.9613, -10.355, 6.4386], [5.1846, -8.9693, 8.928], [8.9119, -10.3749, 9.0339], [10.3537, -12.9551, 6.6199], [0.8045, -6.4539, 14.0801], [9.7138, -8.9876, 11.4803], [6.0009, -10.3681, 11.5336], [5.2109, -8.9735, 14.0857], [8.9247, -10.349, 14.0434], [10.3776, -12.8969, 11.5226], [8.2151, -6.4516, 3.842], [5.9872, -15.4475, 1.2857], [2.2908, -3.9277, 1.2816], [1.4727, -2.5211, 3.8468], [5.1669, -3.952, 3.8264], [6.6641, -6.4714, 1.3314], [8.2576, -6.4639, 8.939], [5.9658, -15.4237, 6.4497], [2.2353, -3.9186, 6.3847], [1.4424, -2.5523, 8.9189], [5.1833, -3.9249, 8.9448], [6.6459, -6.4665, 6.3555], [8.2635, -6.4666, 14.0684], [5.9931, -15.4353, 11.489], [2.2719, -3.9304, 11.512], [1.4821, -2.525, 14.0383], [5.1919, -3.9295, 14.0604], [6.6443, -6.4625, 11.5038], [4.5153, -12.8778, 3.8769], [2.2728, -8.9807, 1.2889], [9.731, -16.8424, 1.2862], [8.8872, -15.3025, 3.789], [1.4501, -10.3437, 3.852], [2.9647, -12.8841, 1.2885], [4.5136, -12.8969, 8.9804], [2.2499, -8.9577, 6.3709], [9.7109, -16.8275, 6.3994], [8.9043, -15.4456, 8.9628], [1.4656, -10.3846, 8.9904], [2.8948, -12.8981, 6.3861], [4.5566, -12.8984, 14.0878], [2.2792, -8.9774, 11.4984], [9.7162, -16.8247, 11.507], [8.9246, -15.4456, 13.9804], [1.4755, -10.3755, 14.0697], [2.9303, -12.8984, 11.5005], [7.9539, -13.0111, 2.8653], [8.4238, -11.3051, 1.1186], [0.0402, -4.2879, -0.0117], [0.0212, -4.2415, 2.5817], [7.4659, -8.5953, 0.1306], [4.6517, -8.0569, 1.2711], [6.5506, -11.2512, 3.9242], [10.2936, -7.9718, 3.7988], [1.891, -6.4489, 1.2701], [7.4782, -8.613, 7.6657], [-1.5051, -5.3566, 4.443], [-0.0601, -4.2784, 7.5462], [7.4554, -8.6583, 5.0261], [9.2811, -12.91, 9.0443], [8.2627, -11.3859, 6.6826], [4.6365, -8.0472, 6.3897], [6.5073, -11.2808, 8.9879], [10.2296, -8.0864, 8.9026], [1.8192, -6.444, 6.3529], [7.4614, -8.5941, 12.7978], [0.0264, -4.3187, 10.2193], [0.0165, -4.299, 12.7785], [7.438, -8.5952, 10.2312], [9.3099, -12.8985, 14.0236], [8.3867, -11.2912, 11.533], [4.6629, -8.0655, 11.5138], [6.5355, -11.2747, 14.0773], [10.2595, -8.0523, 14.0402], [1.8739, -6.4531, 11.4915], [3.7415, -2.1358, 2.5638], [7.4586, -4.3141, -0.0052], [7.4567, -4.3188, 2.5623], [3.7381, -2.1537, 0.0011], [5.5563, -6.4426, 3.8441], [4.6683, -4.8624, 1.2756], [0.9828, -1.5975, 1.2757], [2.7948, -4.8228, 3.8341], [6.4077, -14.5825, 3.9389], [9.3253, -6.4266, 1.2633], [3.7101, -2.1517, 7.6846], [7.4605, -4.245, 5.1114], [7.4461, -4.3144, 7.6663], [3.7067, -2.1649, 5.1276], [5.5928, -6.4511, 8.9355], [4.6352, -4.8543, 6.3908], [0.9076, -1.6072, 6.3874], [2.7883, -4.8474, 8.9433], [6.5211, -14.4932, 8.9511], [9.3046, -6.4803, 6.3663], [3.7443, -2.1494, 12.7808], [7.4489, -4.3213, 10.2212], [7.4465, -4.3253, 12.7722], [3.7116, -2.1665, 10.227], [5.6044, -6.4537, 14.0743], [4.6559, -4.8527, 11.5038], [0.9385, -1.6194, 11.4878], [2.8032, -4.8459, 14.0583], [6.5384, -14.519, 14.0419], [9.313, -6.4603, 11.502], [0.0065, -8.5754, 2.5489], [3.7385, -10.7465, 0.0084], [3.763, -10.7375, 2.5723], [0.0035, -8.6136, -0.0024], [1.8499, -12.8813, 3.8495], [0.9439, -11.3001, 1.2889], [8.4117, -14.6072, 1.0754], [10.2126, -17.7202, 3.8382], [2.8035, -8.0431, 3.8412], [5.6778, -12.8903, 1.3501], [0.0134, -8.6638, 7.6921], [3.7225, -10.7258, 5.1311], [3.6933, -10.7423, 7.6803], [-0.0413, -8.5175, 5.1259], [1.8469, -12.9128, 8.9518], [0.9247, -11.2861, 6.4035], [8.3549, -14.5063, 6.43], [10.2471, -17.7538, 8.9478], [2.7858, -8.049, 8.9443], [5.5359, -12.8934, 6.4521], [0.0318, -8.6059, 12.7727], [3.7403, -10.7395, 10.2392], [3.7374, -10.7501, 12.7929], [0.0092, -8.5907, 10.2344], [1.8819, -12.8965, 14.0619], [0.9422, -11.289, 11.5218], [8.3848, -14.5141, 11.4947], [10.2569, -17.7541, 14.0639], [2.81, -8.0606, 14.0558], [5.6007, -12.9018, 11.5178]]}}}, "along c": {"the hops in one period of r²SCAN's route, each in some orientation and sense": [5, 5, 4, 4, 5, 5, 4, 4], "limiting hop": {"r²SCAN": 5, "PBEsol": 5, "RPBE": 5}, "migration barrier, eV": {"r²SCAN": 1.84, "PBEsol": 1.73, "RPBE": 1.64, "spread": "0.20 eV, or 11% of their mean size"}, "activation energy, with its formation, eV": {"r²SCAN": 7.96, "PBEsol": 7.81, "RPBE": 7.31, "spread": "0.65 eV, or 8% of their mean size"}, "r²SCAN migration volume": 1.0, "rates": {"r²SCAN unstable mode, i THz": 4.9, "r²SCAN Vineyard prefactor from form 1, in the fixed cell, THz": 54.0, "prefactor with thermal expansion, as used, THz": 73.0, "log10 of the passages over one such saddle each way, per second, over the number of defects in the lowest form": {"100 °C": {"r²SCAN": -10.9, "PBEsol": -9.5, "RPBE": -8.3, "spread": 2.6}, "300 °C": {"r²SCAN": -2.3, "PBEsol": -1.4, "RPBE": -0.5, "spread": 1.8}, "400 °C": {"r²SCAN": 0.1, "PBEsol": 0.9, "RPBE": 1.6, "spread": 1.5}}}, "log10 of the defect's own diffusion coefficient at 300 °C, in cm²/s": {"r²SCAN": -18.5, "PBEsol": -17.2, "RPBE": -16.7}, "limiting saddle, in r²SCAN": {"moving atoms": [{"element": "Ti", "off the straight line": 0.05, "neighbours": {"Si": "1 at 2.41, 2 at 2.44", "Ti": "1 at 2.88, 1 at 2.92, 1 at 2.94"}}], "structure": {"elements, in order": "Si55Ti88", "positions": [[0.789, -6.4352, 3.7502], [9.5829, -8.8684, 1.2891], [5.9527, -10.3794, 1.2656], [5.1449, -8.9793, 3.8568], [8.9697, -10.3817, 3.7382], [10.3572, -13.0434, 1.2737], [0.8016, -6.4282, 8.9488], [9.7215, -8.9804, 6.3447], [5.9983, -10.3614, 6.3771], [5.1994, -8.973, 8.9344], [8.9134, -10.3727, 8.9364], [10.3599, -12.8792, 6.3577], [0.776, -6.4217, 14.1642], [9.7215, -8.975, 11.5465], [5.9929, -10.3659, 11.5029], [5.1678, -8.9646, 14.0565], [8.9264, -10.3477, 14.1748], [10.3536, -12.8721, 11.5332], [8.2479, -6.4253, 3.8581], [5.9933, -15.4129, 1.2886], [2.366, -3.8514, 1.2859], [1.4548, -2.5615, 3.7174], [5.1879, -3.9128, 3.8339], [6.62, -6.4115, 1.2547], [8.2569, -6.4548, 8.9382], [5.9797, -15.4206, 6.3897], [2.2568, -3.9382, 6.3692], [1.4443, -2.5344, 8.9473], [5.1767, -3.9294, 8.9461], [6.6549, -6.4657, 6.3645], [8.2298, -6.4512, 14.0653], [5.9784, -15.4253, 11.5061], [2.2429, -3.9314, 11.5375], [1.449, -2.5523, 14.1599], [5.1782, -3.9116, 14.0448], [6.6436, -6.4567, 11.5103], [4.5419, -12.8809, 3.8403], [2.2663, -8.9842, 1.288], [9.7106, -16.8198, 1.2858], [8.9095, -15.4312, 3.8315], [1.4675, -10.3866, 3.8358], [2.9289, -12.8851, 1.2868], [4.5232, -12.9018, 8.9474], [2.2667, -8.9704, 6.4056], [9.7133, -16.8108, 6.3929], [8.9002, -15.4193, 8.9437], [1.4613, -10.3553, 8.9434], [2.9161, -12.8978, 6.4019], [4.5415, -12.8827, 14.0423], [2.266, -8.9674, 11.4939], [9.7101, -16.8086, 11.5049], [8.9098, -15.4242, 14.0423], [1.4599, -10.3846, 14.0357], [2.9176, -12.8914, 11.4931], [7.3718, -8.5873, 2.5467], [-0.044, -4.2815, 1.2518], [7.3841, -8.5828, 0.0682], [9.3188, -12.9019, 3.7849], [8.3201, -11.3886, 1.2726], [4.6393, -8.0591, 1.2846], [6.5286, -11.2679, 3.826], [10.2518, -8.0596, 3.798], [1.9404, -6.454, 1.2807], [7.466, -8.6034, 7.6386], [0.0233, -4.3005, 4.9677], [-0.004, -4.2961, 7.6378], [7.4608, -8.6206, 5.0066], [9.3082, -12.8916, 8.9441], [8.3867, -11.2674, 6.3353], [4.6621, -8.0632, 6.3689], [6.5206, -11.2885, 8.941], [10.2325, -8.0691, 8.9403], [1.8524, -6.4493, 6.3624], [7.4484, -8.6092, 12.8058], [-0.0075, -4.2928, 10.2537], [-0.0111, -4.2927, 12.9358], [7.4641, -8.6033, 10.2296], [9.3008, -12.8893, 14.1024], [8.3807, -11.2659, 11.5388], [4.6574, -8.0582, 11.499], [6.5222, -11.2549, 14.0806], [10.2254, -8.0587, 14.1258], [1.8448, -6.4443, 11.5375], [3.7554, -2.1187, 2.5648], [7.445, -4.2778, -0.0058], [7.445, -4.3259, 2.5549], [3.7529, -2.117, -0.0059], [5.5742, -6.4367, 3.8258], [4.6757, -4.8203, 1.2809], [0.8831, -1.5154, 1.2798], [2.798, -4.8388, 3.8045], [6.5303, -14.4893, 3.8408], [9.2607, -6.3966, 1.2764], [3.7106, -2.1619, 7.666], [7.4442, -4.288, 5.1194], [7.4432, -4.3076, 7.6657], [3.7062, -2.1492, 5.1072], [5.5956, -6.4536, 8.937], [4.6529, -4.8545, 6.3826], [0.9343, -1.6237, 6.3549], [2.7828, -4.8288, 8.95], [6.5077, -14.514, 8.9459], [9.3155, -6.453, 6.3699], [3.7044, -2.1447, 12.7863], [7.4445, -4.3046, 10.2225], [7.4439, -4.3025, 12.7745], [3.7081, -2.1625, 10.2294], [5.5656, -6.4407, 14.0735], [4.6396, -4.8485, 11.5027], [0.9344, -1.6167, 11.5355], [2.7833, -4.8276, 14.1016], [6.5281, -14.4925, 14.0599], [9.3127, -6.4503, 11.5108], [0.0157, -8.6389, 2.5669], [3.7074, -10.7471, -0.0088], [3.7466, -10.7316, 2.5607], [0.015, -8.6453, -0.0103], [1.8672, -12.9162, 3.8418], [0.9307, -11.2953, 1.2681], [8.3678, -14.5473, 1.2696], [10.2475, -17.751, 3.8294], [2.7788, -8.0518, 3.8339], [5.5973, -12.8869, 1.2825], [-0.0025, -8.5776, 7.6636], [3.7149, -10.7533, 5.1265], [3.7329, -10.7444, 7.6694], [0.0122, -8.5928, 5.1087], [1.8539, -12.8921, 8.9448], [0.9318, -11.2845, 6.3911], [8.3721, -14.4961, 6.3856], [10.2395, -17.7259, 8.9459], [2.8018, -8.0441, 8.9471], [5.591, -12.8912, 6.3894], [0.0107, -8.5797, 12.7824], [3.7298, -10.74, 10.2185], [3.7265, -10.7403, 12.7696], [-0.0037, -8.5774, 10.2282], [1.8682, -12.9106, 14.0585], [0.9313, -11.2791, 11.4954], [8.3699, -14.4962, 11.5016], [10.2363, -17.751, 14.0615], [2.7731, -8.0495, 14.0621], [5.5889, -12.8957, 11.4985]]}}}}, "for reference, copper's vacancy, calculated alike": {"migration barrier, eV": {"r²SCAN": 0.81, "PBEsol": 0.82, "RPBE": 0.69}, "activation energy, with its formation, eV": {"r²SCAN": 1.96, "PBEsol": 2.07, "RPBE": 1.68}}, "doubts": ["Some of these results are doubtful; see the notes after them."], "notes_on_the_results": {"doubts": ["The potential's search left paths untried or unsettled that might be lower.", "The search found other magnetic states, lower by up to 0.11 eV in r²SCAN and 0.03 eV in RPBE. Their energies are used, but their structures weren't relaxed again. r²SCAN tends to overstate metals' magnetism."]}, "run_times": ["r²SCAN relaxation of the crystal, and its stresses in each functional, in our DFT code (16 atoms): 143 s on 16 vCPUs (AMD EPYC).", "r²SCAN relaxation in our DFT code (144 atoms): 18 s on 16 vCPUs (AMD EPYC).", "r²SCAN single point, with a search for lower electronic states, in our DFT code (144 atoms): 636 s on 16 vCPUs (AMD EPYC).", "PBEsol single point, with a search for lower electronic states, in our DFT code (144 atoms): 350 s on 16 vCPUs (AMD EPYC).", "RPBE single point, with a search for lower electronic states, in our DFT code (144 atoms): 393 s on 16 vCPUs (AMD EPYC).", "r²SCAN vibrations in our DFT code, 7 runs (143 to 144 atoms): 18 to 1,386 s each on one H200.", "search for forms and paths on a learned potential (143 atoms): 10,395 s on 16 vCPUs (AMD EPYC).", "r²SCAN single points on proposed structures in our DFT code, 9 runs (143 atoms): 13 to 18 s each on one H200.", "r²SCAN relaxation in our DFT code, 16 runs (143 atoms): 8 to 13 s each on one H200.", "r²SCAN climbing-image elastic band in our DFT code, 19 runs (143 atoms): 23 to 41 s each on one H200.", "r²SCAN single point, with a search for lower electronic states, in our DFT code, 31 runs (143 atoms): 24 to 78 s each on one H200.", "PBEsol single point, with a search for lower electronic states, in our DFT code, 31 runs (143 atoms): 15 to 25 s each on one H200.", "RPBE single point, with a search for lower electronic states, in our DFT code, 31 runs (143 atoms): 16 to 33 s each on one H200."]}